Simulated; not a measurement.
{"property": "nucleation of a metal on a surface: a small cluster, flat against heaped", "metal": "Mn", "atoms": 2, "substrate": "monolayer MoSe₂", "series": ["Mn clusters on monolayer MoSe₂, by the number of atoms", "Clusters of 2 atoms on monolayer MoSe₂, by the metal", "Clusters of 2 Mn atoms, by the substrate"], "slab": "It's one free-standing layer. Its cell has 48 atoms.", "method": "Plane-wave PAW DFT, with a dipole correction, a 2×2 k-mesh and 0.03 eV of Gaussian smearing, from which the energies are extrapolated to none. r²SCAN+rVV10 (cutoff 510 eV) chose the structures. PBEsol (420 eV) and rev-vdW-DF2 (420 eV) relaxed those again wherever they give a value, with no wider search. Each of these has its own lattice constant. HSE06+D3(BJ) (420 eV) gives single points on r²SCAN+rVV10's structures. In the DFT code each final energy had a search for lower electronic states with collinear spins, which doesn't try every magnetic order. There is no spin–orbit, zero-point or thermal term, and no vibrations were calculated. The free atom is in each method's lowest state, which needn't be the real atom's.", "search": "The learned potentials PET-MAD-S v1.6.0 and PET-OMat-S v1.0.0 (with D3) and a third one relaxed 350 random, grown and altered starts, and any that split or came within 4.3 Å of its periodic image was dropped. r²SCAN+rVV10 at 450 eV on a 1×1 k-mesh shifted off Γ began to relax 17 of their low structures, and went on with 9, of which 5 had the full settings. A potential also chose some of the relaxations' steps, but every structure here ends on DFT's own forces (at most 0.06 eV/Å, or 0.08 in the other relaxed methods).", "definitions": "A cluster is heaped if an atom sits on top of others, or stands over 1.2 Å above one and clearly further from the slab, so an upright one counts. Any other is called flat, and can be tilted, puckered or even three-dimensional. Either may be a saddle. One under which a bond of the slab has parted counts apart, as reacted. Reactions, alloying and defects weren't searched for. But for their difference, the energies are of the lower of flat and heaped, and a positive binding is a gain.", "known_errors": "This method missed our own marks against measurements. In r²SCAN+rVV10, dimers' binding on metals had a median error of 47% (0.09 eV; always guessing the measured median gives 34%), too strong in 6 of 14, with the right sign in 10 of 11 changes over 0.1 eV. Lone atoms' binding, nearly all on metals, had a median error of 26% (0.53 eV; always guessing the measured median gives 15%), too strong in 21 of 26, with the right sign in 48 of 62 changes over 0.1 eV. Whether the flat cluster of six is the lower gave the observed wetting in 50 of 59 pairs, and wrongly said 'wets' in 9 and 'does not wet' in 0, while guessing that metals alone are wetted gets 50. No nitride, silica or passivated face was among these. A search of twice the effort from another seed, on 25 random pairs of this sort, ended over 0.1 eV lower for 8 of 129 structures and as much higher for 1 (by at most 1.2 eV, or 11% of that one's binding against free atoms). It found 6 forms that the first hadn't, and missed 3. With a denser mesh (and a metal one layer thicker) or a wider sheet, the binding per atom of 12 clusters of four against free atoms moved by at most 0.09 eV (2%). Heaped less flat moved by at most 0.11 eV (10% of its mean size), but for one case whose new search missed the lowest heap, by 2.0 eV.", "doubts": ["Some of these results are doubtful; see the notes after them."], "energies_eV": {"heaped less flat, for the whole cluster (positive if flat is lower)": {"r²SCAN+rVV10": 0.67, "PBEsol": 0.22, "rev-vdW-DF2": 0.16, "HSE06+D3(BJ)": 1.11}, "binding per atom, against lone adatoms": {"r²SCAN+rVV10": 0.31, "HSE06+D3(BJ)": 0.25}, "binding of the last atom, against a lone adatom": {"r²SCAN+rVV10": 0.61, "HSE06+D3(BJ)": 0.49}, "binding per atom, against free atoms": {"r²SCAN+rVV10": 1.19, "PBEsol": 1.48, "rev-vdW-DF2": 1.13, "HSE06+D3(BJ)": 1.04}}, "agreement_on_the_sign": {"heaped less flat, for the whole cluster (positive if flat is lower)": "all 4 methods agree", "binding per atom, against lone adatoms": "all 4 methods agree"}, "reacted_over_the_lowest_intact_in_r²SCAN+rVV10_eV": -2.29, "structures_in_r²SCAN+rVV10": {"surface_cell_ang": [[13.22, 0.0], [6.61, 11.44]], "flat": {"shape": "a line", "raised_atoms": 0, "distances_between_neighbours_ang": [2.9], "each_atom's_nearest_in_the_slab_ang": ["Se 2.60, Se 2.63, Se 2.82", "Se 2.60, Se 2.63, Se 2.83"], "heights_over_the_clean_slab's_highest_atom_but_H_ang": [1.88, 1.88], "largest_move_of_a_slab_atom_but_H_ang": 0.12, "bader_charge_e": 1.06, "atoms'_Hirshfeld_moments_muB": [4.9, 4.9], "moment_of_the_cell_muB": 10.0, "highest_filled_and_lowest_empty_level_on_the_mesh_from_the_vacuum_eV": [-3.95, -3.72], "binding_within_the_cluster_lifted_off_and_frozen_eV": 0.43, "binding_of_that_frozen_cluster_to_the_slab_eV": 1.94, "distance_to_its_periodic_image_ang": 10.3, "atoms_from_its_middle_ang": ["Mn -0.73 1.26 0.00", "Mn 0.73 -1.26 0.00"], "nearest_slab_atoms_ang": ["Se -1.00 -0.58 -1.81", "Se 0.77 2.37 -1.86", "Se 2.43 -0.52 -1.86", "Se -2.58 2.33 -1.84", "Se 0.72 -3.40 -1.84"]}, "heaped": {"shape": "a line", "raised_atoms": 1, "distances_between_neighbours_ang": [2.41], "each_atom's_nearest_in_the_slab_ang": ["Se 2.32, Se 2.33, Se 2.34", "Se 3.96"], "heights_over_the_clean_slab's_highest_atom_but_H_ang": [1.19, 3.59], "largest_move_of_a_slab_atom_but_H_ang": 0.19, "bader_charge_e": 0.78, "atoms'_Hirshfeld_moments_muB": [3.3, -5.0], "moment_of_the_cell_muB": -2.0, "highest_filled_and_lowest_empty_level_on_the_mesh_from_the_vacuum_eV": [-3.71, -3.17], "binding_within_the_cluster_lifted_off_and_frozen_eV": 0.52, "binding_of_that_frozen_cluster_to_the_slab_eV": 1.18, "distance_to_its_periodic_image_ang": 13.2, "atoms_from_its_middle_ang": ["Mn -0.07 -0.09 -1.20", "Mn 0.07 0.09 1.20"], "nearest_slab_atoms_ang": ["Se -0.08 1.97 -2.29", "Se 1.70 -1.13 -2.28", "Se -1.87 -1.13 -2.28", "Mo 1.56 0.85 -3.98", "Mo -1.72 0.85 -3.97", "Mo -0.08 -1.99 -3.97"]}, "reacted": {"shape": "a line", "distances_between_neighbours_ang": [2.72], "each_atom's_nearest_in_the_slab_ang": ["Se 2.40, Mo 2.69, Mo 2.69", "Se 2.30, Se 2.52, Se 2.52"], "heights_over_the_clean_slab's_highest_atom_but_H_ang": [0.26, 1.56], "slab_bonds_parted": {"Mo–Se": 3}, "largest_move_of_a_slab_atom_but_H_ang": 2.64, "bader_charge_e": 1.66, "atoms'_Hirshfeld_moments_muB": [3.9, -4.4], "moment_of_the_cell_muB": -2.0, "highest_filled_and_lowest_empty_level_on_the_mesh_from_the_vacuum_eV": [-5.4, -4.47], "distance_to_its_periodic_image_ang": 11.3, "atoms_from_its_middle_ang": ["Mn 1.03 0.60 -0.65", "Mn -1.03 -0.60 0.65"], "nearest_slab_atoms_ang": ["Se 0.73 0.42 1.73", "Se -2.72 0.38 -0.94", "Se -1.03 -2.55 -0.94", "Mo 0.60 2.26 -2.72", "Mo 2.26 -0.61 -2.72", "Se 2.21 3.14 -0.97", "Se 3.82 0.35 -0.97", "Mo -0.99 -0.57 -2.57", "Se 2.23 -2.46 -0.99", "Se -1.01 3.16 -0.99"]}}, "states_in_HSE06+D3(BJ)": {"flat": {"moment_of_the_cell_muB": 10.0, "highest_filled_and_lowest_empty_level_on_the_mesh_from_the_vacuum_eV": [-4.16, -3.44]}, "heaped": {"moment_of_the_cell_muB": -2.0, "highest_filled_and_lowest_empty_level_on_the_mesh_from_the_vacuum_eV": [-3.61, -2.92]}, "clean slab": {"band_edges_from_the_vacuum_on_a_3x3_mesh_through_Gamma_eV": [-5.72, -3.81]}, "D3's_part_of_heaped_less_flat_which_can_jump_with_coordination_eV": 0.13}, "lone_adatom": {"binding_against_the_free_atom_eV": {"r²SCAN+rVV10": 0.88, "HSE06+D3(BJ)": 0.8}, "in_r²SCAN+rVV10": {"each_atom's_nearest_in_the_slab_ang": ["Se 2.61, Se 2.61, Se 2.62"], "heights_over_the_clean_slab's_highest_atom_but_H_ang": [1.75], "largest_move_of_a_slab_atom_but_H_ang": 0.08, "bader_charge_e": 0.67, "atoms'_Hirshfeld_moments_muB": [5.2], "moment_of_the_cell_muB": 5.0, "highest_filled_and_lowest_empty_level_on_the_mesh_from_the_vacuum_eV": [-3.9, -3.72]}}, "free_atom's_unpaired_electrons": {"r²SCAN+rVV10": 5.0, "PBEsol": 5.0, "rev-vdW-DF2": 5.0, "HSE06+D3(BJ)": 5.0}, "clean_slab_in_r²SCAN+rVV10": {"band_edges_from_the_vacuum_on_a_3x3_mesh_through_Gamma_eV": [-5.58, -4.01]}, "notes_on_the_results": {"doubts": ["With 2 Mn a reacted structure lies lower in r²SCAN+rVV10, so the intact ones that the energies use are only metastable."]}, "run_times": ["relaxations with a learned potential, and not DFT, 6 runs (49 to 50 atoms): 1 to 9 s each on one shared H100.", "search for a cluster's structures on the learned potential PET-MAD-S v1.6.0, 2 runs (49 to 50 atoms): 130 to 261 s each on 8 vCPUs (AMD EPYC).", "search for a cluster's structures on the learned potential PET-OMat-S v1.0.0, 2 runs (49 to 50 atoms): 87 to 120 s each on 8 vCPUs (AMD EPYC, Intel Xeon).", "r²SCAN+rVV10 points of a first look at a cluster, in the DFT code, 7 runs (49 to 50 atoms): 13 to 16 s each on one H100.", "r²SCAN+rVV10 points of a first look at a cluster (first steps chosen on PET-MAD-S v1.6.0, corrected to them), in the DFT code, 10 runs (49 to 50 atoms): 19 to 38 s each on one H100.", "r²SCAN+rVV10 points of a first look at a cluster (first steps chosen on PET-OMat-S v1.0.0, corrected to them), in the DFT code, 6 runs (49 to 50 atoms): 19 to 21 s each on one H100.", "r²SCAN+rVV10 points that relax a cluster (first steps chosen on PET-OMat-S v1.0.0, corrected to them), in the DFT code, 5 runs (49 to 50 atoms): 13 to 40 s each on one H100.", "r²SCAN+rVV10 points that relax a cluster, in the DFT code, 7 runs (49 to 50 atoms): 9 to 54 s each on one H100.", "r²SCAN+rVV10 points that relax a cluster (first steps chosen on PET-MAD-S v1.6.0, corrected to them), in the DFT code (50 atoms): 28 s on one H100.", "r²SCAN+rVV10 points that relax a cluster, with the search for lower states (first steps chosen on PET-OMat-S v1.0.0, corrected to them), in the DFT code, 3 runs (49 to 50 atoms): 29 to 42 s each on one H100.", "r²SCAN+rVV10 points that relax a cluster, with the search for lower states, in the DFT code, 3 runs (49 to 50 atoms): 26 to 46 s each on one H100.", "r²SCAN+rVV10 points that relax a cluster, with the search for lower states (first steps chosen on PET-MAD-S v1.6.0, corrected to them), in the DFT code (50 atoms): 33 s on one H100.", "PBEsol points that relax a cluster, with the search for lower states, in the DFT code (50 atoms): 22 s on one H100.", "rev-vdW-DF2 points that relax a cluster, with the search for lower states, in the DFT code (50 atoms): 29 s on one H100.", "HSE06+D3(BJ) single point of a cluster on its slab, with the search for lower states, in the DFT code, 3 runs (49 to 50 atoms): 51 to 68 s each on one H100.", "r²SCAN+rVV10 single points of a cluster lifted off its slab, with the search for lower states, in the DFT code, 2 runs (2 atoms): 11 to 17 s each on one H100.", "PBEsol points that relax a cluster, with the search for lower states (first steps chosen on PET-OMat-S v1.0.0, corrected to them), in the DFT code, 2 runs (49 to 50 atoms): 27 to 34 s each on one H100.", "rev-vdW-DF2 points that relax a cluster, with the search for lower states (first steps chosen on PET-OMat-S v1.0.0, corrected to them), in the DFT code, 2 runs (49 to 50 atoms): 28 to 32 s each on one H100.", "r²SCAN+rVV10 scan of a sheet's lattice constant in the DFT code (3 atoms): 17 s on 8 vCPUs (AMD EPYC).", "r²SCAN+rVV10 relaxation of a clean slab (48 atoms): 261 s on 16 vCPUs (AMD EPYC).", "test of whether clusters break a slab's bonds, on the learned potential PET-MAD-S v1.6.0 (52 atoms): 74 s on 4 vCPUs (Intel Xeon).", "test of whether clusters break a slab's bonds, on the learned potential PET-OMat-S v1.0.0 (52 atoms): 50 s on 4 vCPUs (Intel Xeon).", "drawing of a cluster's random starts, 14 runs (49 to 54 atoms): 2 to 4 s each on 4 vCPUs (AMD EPYC, Intel Xeon).", "PBEsol scan of a sheet's lattice constant in the DFT code (3 atoms): 14 s on 8 vCPUs (AMD EPYC).", "PBEsol relaxation of a clean slab, 2 runs (48 atoms): 10 to 59 s each on 16 vCPUs (AMD EPYC).", "rev-vdW-DF2 scan of a sheet's lattice constant in the DFT code (3 atoms): 22 s on 8 vCPUs (AMD EPYC).", "rev-vdW-DF2 relaxation of a clean slab, 2 runs (48 atoms): 15 to 73 s each on 16 vCPUs (AMD EPYC).", "r²SCAN+rVV10 single point of a clean slab, with the search for lower states, in the DFT code (48 atoms): 848 s on 16 vCPUs (Intel Xeon).", "r²SCAN+rVV10 states of a free atom in the DFT code (1 atoms): 39 s on 8 vCPUs (AMD EPYC).", "r²SCAN+rVV10 single point of a clean slab, for its band edges, in the DFT code (48 atoms): 8 s on one H100.", "PBEsol single point of a clean slab, with the search for lower states, in the DFT code (48 atoms): 48 s on 16 vCPUs (AMD EPYC).", "PBEsol states of a free atom in the DFT code (1 atoms): 10 s on 8 vCPUs (AMD EPYC).", "rev-vdW-DF2 single point of a clean slab, with the search for lower states, in the DFT code (48 atoms): 58 s on 16 vCPUs (AMD EPYC).", "rev-vdW-DF2 states of a free atom in the DFT code (1 atoms): 22 s on 8 vCPUs (AMD EPYC).", "HSE06+D3(BJ) single point of a clean slab, with the search for lower states, in the DFT code (48 atoms): 37 s on one H200.", "HSE06+D3(BJ) states of a free atom in the DFT code (1 atoms): 39 s on 8 vCPUs (Intel Xeon).", "HSE06+D3(BJ) single point of a clean slab, for its band edges, in the DFT code (48 atoms): 8 s on one H200."]}